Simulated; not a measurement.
{"formula": "Sc3CSe2", "space_group": "C2/m", "property": "orbital make-up of the electronic states", "method": {"name": "r²SCAN, with Löwdin's projections of the states", "program": "our DFT code", "known_error": "In our tests on 61 crystals, our DFT code and VASP agreed within 0.05 eV on a centre and 1 point on a share nine times in ten, but another choice of orbitals often changes a share by 10 to 60% of itself, and typically moves a centre by 0.1 eV, or by 0.3 for an early metal's d and 0.7 for a metal's p."}, "notes": ["Our DFT code projects the states on free atoms' orbitals, made orthogonal by Löwdin's method, and our own script averages over energy, so counts and shares are approximate.", "A shell's centre is the mean energy of the middle 80% of its filled states, over all its element's atoms, and its marks are the means around their 10% and 90% points. Its count includes its share of the bonds, so a formally empty shell has one too.", "Energies are from the Fermi level, and states are counted down to −17 eV. A shell may have gaps between its marks, so its centre is a mean and needn't be a level. Weight in a distant band can pull a mark far out, and the centre too.", "Densities of states are of both spins, and are converged to about 5%, except beside narrow peaks and in dips. Those at the Fermi level are averaged over about 0.1 eV, so beside a steep edge they take in its tail.", "The rest of the states lies in shells that aren't named, such as most elements' outer s, or in no orbital, as between the atoms. Most metals' empty p shells aren't projected on, so their neighbours' counts and shares take in part of that weight.", "The d shell of Sc is wide enough to take in part of the neighbours' states, so its weight in the filled states and at the Fermi level can be too high.", "These states are calculated without spin–orbit coupling, which would split Se 4p."], "structure": {"cell": {"a": 6.3, "b": 10.901, "c": 6.53, "beta": 108.9}, "sites": [["Sc", "4i", 0.2999, 0, 0.7948], ["Sc", "8j", 0.2454, 0.3154, 0.7913], ["C", "4g", 0, 0.3326, 0], ["Se", "2a", 0, 0, 0], ["Se", "2d", 0, 0.5, 0.5], ["Se", "4h", 0, 0.1587, 0.5]], "relaxed_in": "r²SCAN", "starting_structure": "a guess, made by putting other elements into another crystal's structure, and relaxing or resizing it with learned potentials"}, "values": {"filled_shells": {"Sc 3d": {"electrons_per_atom": 1.8, "centre_eV": -3.4, "lower_mark_eV": null, "upper_mark_eV": -0.5}, "C 2p": {"electrons_per_atom": 3.6, "centre_eV": -2.62, "lower_mark_eV": -3.9, "upper_mark_eV": -2.1}, "Se 4p": {"electrons_per_atom": 4.8, "centre_eV": -4.64, "lower_mark_eV": -6.1, "upper_mark_eV": -2.8}}, "states_at_the_fermi_level_per_eV_per_atom": 0.36, "mean_states_per_eV_per_atom_in_ranges_from_the_fermi_level": {"−1.5 to 0 eV": 0.11, "−0.3 to 0 eV": 0.29, "0 to 0.3 eV": 0.45, "0 to 1.5 eV": 0.52}, "shares_at_the_fermi_level_percent": {"Sc 3d": 89, "Se 4p": 5, "C 2p": 2, "the rest": 4}, "states_at_the_fermi_level_per_eV_per_atom_of_its_element": {"Sc 3d": 0.64, "C 2p": 0.05, "Se 4p": 0.052}}, "ground_state": {"method": "r²SCAN", "program": "our DFT code", "energy_above_hull_meV_per_atom": 0, "magnetic_order": "none"}, "notes_on_the_results": {"notes": ["Part of Sc 3d lies far down, among the s bands, which pull its lower mark down to −9.0 eV, so that isn't given as a value.", "Within 1.5 eV of the Fermi level the density of states, per eV and atom and averaged over about 0.1 eV, is highest (0.85) at the upper end of that range. Unaveraged, it is under 0.002, as in a gap or a very light band, from about −1.43 to −1.08 eV."]}, "run_times": {"this_property": ["Our DFT code, r²SCAN single point with density of states (12 atoms, 294 k-points, 1,859-point k-mesh for the density of states): 43 s on 16 vCPUs (AMD EPYC)."]}}